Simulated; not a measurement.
{"material": "P4/mmm TiAl(101) on P6₃/mmc MoTe₂(0001)", "family": "metals on semiconductors and insulators", "design": {"substrate": "MoTe2", "film": "TiAl", "fit": 1}, "method": "One abrupt interface between two stoichiometric slabs in vacuum, at 0 K, with the film strained to the substrate. Indices are on the axes of each space group's standard setting. Each crystal was relaxed beforehand in r²SCAN+rVV10 in VASP. The learned potential PET-MAD ranked its faces and endings, and with D3 chose the arrangement, and but for magnetic metals and some other magnets set the film's thinning and inner displacements and each slab's far face, which DFT holds as they are. r²SCAN+rVV10 in our DFT code (PAW, 480 eV, dipole correction) relaxed up to 6 Å on each side of the interface, and the same atoms of each slab alone, for up to three pairs of endings. The values are those of the pair with the highest work of separation less the cost of its two cuts, which is the potential's less what the bare slabs gain in DFT. Band edges are those of the unstrained bulk crystals in HSE06, plus any spin–orbit shift from r²SCAN in VASP, lined up by the atoms' potentials in each slab's middle, and followed to the interface along any field there.", "check_against_measurements": {"summary": "The barriers were compared with published measurements on 249 pairs, whatever face was measured and with a pair's two barriers related by its measured gap, and were 0.45 eV off for electrons and 0.53 for holes (root mean square), with the largest misses on wide gaps. Their differences between two substrates under one metal beat predicting none, though for electrons only narrowly without the gaps of over 5 eV, but those between two metals on one substrate didn't: they were 0.44 eV off against 0.38, though 70% of those measured at 0.2 eV or more had the right sign. The works were compared with those of 62 pairs, mostly from liquid drops on ceramics or glass and then raised by 28% (the median by which the solid metals' calculated surface energies exceed their liquids' measured surface tensions), and were 0.76 J/m² too high on average, most of all on nitrides, SiC and diamond, and their differences were worse than predicting none (1.04 against 0.54 J/m²). The dipole is unchecked. Where two metals' barriers were calculated to differ by 0.65 eV or more, the measured difference was typically a third of that, so a ranking of metals is the calculation's, and may not hold in real contacts. The 25 electron barriers that were calculated at 0.6 eV or less, with 1.5 eV or more for holes, were 0.5 eV too low on average. About a fifth of the library was added after this comparison: most of its magnets, ordered alloys and semimetals, every crystal of over 24 atoms, and those with Pr, Nd or a noble gas. Eleven electron barriers with those metals, seven of them Cr's, were then 0.77 eV off, or 0.43 without Cr on BN, which was 2.2 eV too low. Three more were stopped unfinished.", "properties": {"electron barrier": {"bar": "missed, with an error in a change of substrate of 0.63 eV, against a bar of 0.40 and 1.31 for predicting no change", "least_change_taken_as_resolved": "0.65 eV"}, "hole barrier": {"bar": "missed, with an error in a change of substrate of 0.80 eV, against a bar of 0.40 and 1.71 for predicting no change", "least_change_taken_as_resolved": "0.8 eV"}}, "failed": {"a barrier's change between two metals on one substrate": "an error of 0.44 eV, against a bar of 0.40 and 0.38 for predicting no change", "work of separation": "an error in a change of 1.04 J/m², against a bar of 0.45 and 0.54 for predicting no change"}}, "known_limit": "Against measurements of liquid metals on crystals with a gap, this method's works of separation did worse than predicting no change. They are those of ideal, clean faces, and can be many times the measured ones, above all on diamond, SiC and nitrides.", "warnings": ["Nothing tests how far the two crystals would react in time, or whether this interface could be grown. Other faces, endings or oxygen contents can give very different values."], "substrate": {"formula": "MoTe2", "space_group": "P6_3/mmc", "lattice_lengths_A": [3.546, 3.546, 14.239], "face": "(0001)", "cells_in_the_ending": 1, "outer_planes_before_relaxing": "Te, Mo at 1.8 Å", "on_the_relaxed_bare_face": "each element's outermost atom lies at a depth of 0.0 Å for Te and 1.8 Å for Mo", "hse06_gap_eV": 1.21, "r2scan_rvv10_gap_without_spin_orbit_coupling_eV": 0.9, "spin_orbit_coupling_included": true, "bare_ionisation_energy_eV": 5.14, "bare_electron_affinity_eV": 3.93}, "film": {"formula": "TiAl", "space_group": "P4/mmm", "lattice_lengths_A": [2.806, 2.806, 4.061], "face": "(101)", "cells_in_the_ending": 1, "outer_planes_before_relaxing": "TiAl, TiAl at 2.3 Å", "on_the_relaxed_bare_face": "each element's outermost atom lies at a depth of 0.0 Å for Al and 0.2 Å for Ti", "note": "The lattice lengths are the unstrained crystal's, and the bare levels the strained film's.", "bare_work_function_eV": 4.47}, "fit": "6 cells of TiAl(101) on 7 of MoTe₂(0001), with [13-1] along [5-4-10], in 76.2 Å² and 144 atoms; the film is strained by −3.5% and −5.0% in the plane and +1.7% along its normal", "values": {"electron_barrier_eV": 0.34, "hole_barrier_eV": 0.87, "work_of_separation_J_per_m2": 0.93, "shortest_distance_across_A": 2.77, "interface_dipole_eV": 0.2}, "standard_errors": {}, "definitions": {"electron_barrier_eV": "The substrate's conduction edge less the Fermi level.", "hole_barrier_eV": "The Fermi level less the substrate's valence edge.", "work_of_separation_J_per_m2": "The energy to part the interface into two relaxed slabs, with the film still strained.", "shortest_distance_across_A": "The shortest distance between an atom of the substrate and one of the film.", "interface_dipole_eV": "How far joining raises the film's levels against the substrate's, from where a common vacuum level puts them."}, "search": ["the learned potential PET-MAD, with D3's dispersion, relaxed 32 placings, and has a work of separation of 1.13 J/m² for this one", "MoTe₂ ends, before relaxing and in one cell of its face, in Te, Mo at 1.8 Å", "TiAl ends, before relaxing and in one cell of its face, in TiAl, TiAl at 2.3 Å", "TiAl's (101) is (111) on the fcc-like axes that are often used for it"], "other_endings": [], "bonding": "shortest distance across 2.77 Å (Ti–Te, the film's atom first); contacts within 1.17 times their covalent radii and 0.7 Å of both atoms' shortest: Ti–Te 13.1 per nm² at 2.77–3.24 Å, Al–Te 2.6 per nm² at 2.91–2.94 Å", "structure": {"cell_A": [[-1.773, 9.212, 0.0], [-7.092, -6.142, 0.0], [0.0, 0.0, 50.4]], "symbols": "Te Mo Te Te Mo Te Te Mo Te Te Mo Te Te Mo Te Te Mo Te Te Mo Te Te Mo Te Te Mo Te Te Mo Te Te Mo Te Te Mo Te Te Mo Te Te Mo Te Te Mo Te Te Mo Te Te Mo Te Te Mo Te Te Mo Te Te Mo Te Te Mo Te Te Mo Te Te Mo Te Te Mo Te Te Mo Te Te Mo Te Te Mo Te Te Mo Te Ti Al Ti Al Ti Al Ti Al Ti Al Ti Al Ti Al Ti Al Ti Al Ti Al Ti Al Ti Al Ti Al Ti Al Ti Al Ti Al Ti Al Ti Al Ti Al Ti Al Ti Al Ti Al Ti Al Ti Al Ti Al Ti Al Ti Al Ti Al Ti Al Ti Al", "substrate_atoms": 84, "positions_from_the_learned_potential_A": [[-3.55, -2.05, 6.7], [-5.33, -1.02, 8.49], [-3.55, -2.05, 10.28], [-5.32, -1.02, 13.76], [-3.55, -2.05, 15.56], [-5.32, -1.02, 17.35], [-3.55, -2.05, 20.88], [-5.32, -1.02, 22.68], [-3.55, -2.05, 24.47], [-5.32, -0.98, 28.01], [-3.53, -2.03, 29.74], [-5.29, -0.99, 31.57], [-5.32, 1.02, 6.7], [-7.1, 2.05, 8.49], [-5.32, 1.02, 10.28], [-7.09, 2.05, 13.76], [-5.32, 1.02, 15.56], [-7.09, 2.05, 17.35], [-5.32, 1.02, 20.88], [-7.09, 2.05, 22.68], [-5.32, 1.02, 24.47], [-7.05, 2.08, 27.99], [-5.26, 1.1, 29.78], [-7.1, 2.01, 31.62], [-1.78, 1.02, 6.7], [-3.55, 2.05, 8.49], [-1.78, 1.02, 10.28], [-3.55, 2.05, 13.76], [-1.77, 1.02, 15.56], [-3.55, 2.05, 17.35], [-1.77, 1.02, 20.88], [-3.55, 2.05, 22.68], [-1.77, 1.02, 24.47], [-3.55, 2.1, 27.93], [-1.78, 1.08, 29.7], [-3.47, 2.11, 31.61], [-3.55, 4.09, 6.7], [-5.33, 5.12, 8.49], [-3.55, 4.09, 10.28], [-5.32, 5.12, 13.76], [-3.55, 4.09, 15.56], [-5.32, 5.12, 17.35], [-3.55, 4.09, 20.88], [-5.32, 5.12, 22.68], [-3.55, 4.09, 24.47], [-5.34, 5.13, 27.98], [-3.57, 4.11, 29.75], [-5.3, 5.18, 31.64], [-7.1, 4.09, 6.7], [-7.1, -4.09, 8.49], [-7.1, 4.09, 10.28], [-7.09, -4.09, 13.76], [-7.09, 4.09, 15.56], [-7.09, -4.09, 17.35], [-7.09, 4.09, 20.88], [-7.09, -4.09, 22.68], [-7.09, 4.09, 24.47], [-7.03, -4.09, 27.98], [-7.06, 4.09, 29.84], [-7.14, -4.12, 31.62], [-7.1, -2.05, 6.7], [-1.78, 5.12, 8.49], [-7.1, -2.05, 10.28], [-1.77, 5.12, 13.76], [-7.09, -2.05, 15.56], [-1.77, 5.12, 17.35], [-7.09, -2.05, 20.88], [-1.77, 5.12, 22.68], [-7.09, -2.05, 24.47], [-1.75, 5.1, 27.97], [-7.07, -2.07, 29.78], [-1.77, 5.15, 31.52], [-1.78, 7.17, 6.7], [-1.78, -1.02, 8.49], [-1.78, 7.16, 10.28], [-1.77, -1.02, 13.76], [-1.77, 7.17, 15.56], [-1.77, -1.02, 17.35], [-1.77, 7.17, 20.88], [-1.77, -1.02, 22.68], [-1.77, 7.17, 24.47], [-1.77, -1.0, 27.93], [-1.75, 7.18, 29.71], [-1.73, -0.97, 31.45], [-6.39, -1.97, 43.53], [-7.26, -4.52, 43.7], [-1.64, 2.15, 41.22], [-6.08, -3.48, 41.23], [-7.55, -2.97, 38.89], [-4.89, -2.46, 38.89], [-6.37, -1.94, 36.62], [-7.27, -4.51, 36.51], [-1.65, 2.12, 34.12], [-6.07, -3.48, 34.3], [-2.84, 1.1, 43.53], [-3.72, -1.45, 43.7], [-5.19, -0.92, 41.22], [-2.53, -0.41, 41.23], [-4.0, 0.1, 38.89], [-1.35, 0.62, 38.89], [-2.82, 1.13, 36.55], [-3.7, -1.44, 36.57], [-5.22, -0.95, 34.28], [-2.6, -0.46, 34.23], [-6.39, 5.2, 43.53], [-7.26, 2.65, 43.7], [-8.73, 3.17, 41.22], [-6.08, 3.68, 41.23], [-7.55, 4.2, 38.89], [-4.89, 4.71, 38.89], [-6.36, 5.23, 36.62], [-7.26, 2.67, 36.55], [-6.99, -6.05, 34.11], [-6.12, 3.66, 34.3], [-2.84, 8.27, 43.53], [-3.72, 5.72, 43.7], [-5.19, 6.24, 41.22], [-2.53, 6.75, 41.23], [-4.0, 7.27, 38.89], [-8.44, 1.64, 38.89], [-2.82, 8.29, 36.54], [-3.69, 5.72, 36.52], [-5.21, 6.17, 34.26], [-2.56, 6.72, 34.28], [-4.62, 3.15, 43.53], [-5.49, 0.6, 43.7], [-6.96, 1.13, 41.22], [-4.3, 1.64, 41.23], [-5.78, 2.15, 38.89], [-3.12, 2.66, 38.89], [-4.58, 3.19, 36.51], [-5.49, 0.63, 36.57], [-7.0, 1.15, 34.24], [-4.38, 1.57, 34.27], [-8.16, 0.08, 43.53], [-1.95, 3.67, 43.7], [-3.41, 4.2, 41.22], [-7.85, -1.43, 41.23], [-2.23, 5.22, 38.89], [-6.66, -0.41, 38.89], [-8.13, 0.1, 36.59], [-1.95, 3.68, 36.49], [-3.41, 4.17, 33.91], [-7.85, -1.46, 34.28]], "relaxed_positions_A": [[-3.55, -2.05, 6.7], [-5.33, -1.02, 8.49], [-3.55, -2.05, 10.28], [-5.32, -1.02, 13.76], [-3.55, -2.05, 15.56], [-5.32, -1.02, 17.35], [-3.55, -2.05, 20.88], [-5.32, -1.02, 22.68], [-3.55, -2.05, 24.47], [-5.37, -0.99, 27.98], [-3.56, -2.01, 29.72], [-5.32, -0.99, 31.6], [-5.32, 1.02, 6.7], [-7.1, 2.05, 8.49], [-5.32, 1.02, 10.28], [-7.09, 2.05, 13.76], [-5.32, 1.02, 15.56], [-7.09, 2.05, 17.35], [-5.32, 1.02, 20.88], [-7.09, 2.05, 22.68], [-5.32, 1.02, 24.47], [-7.11, 2.08, 27.99], [-5.36, 1.06, 29.78], [-7.16, 2.0, 31.67], [-1.78, 1.02, 6.7], [-3.55, 2.05, 8.49], [-1.78, 1.02, 10.28], [-3.55, 2.05, 13.76], [-1.77, 1.02, 15.56], [-3.55, 2.05, 17.35], [-1.77, 1.02, 20.88], [-3.55, 2.05, 22.68], [-1.77, 1.02, 24.47], [-3.59, 2.08, 27.97], [-1.8, 1.0, 29.7], [-3.52, 2.05, 31.57], [-3.55, 4.09, 6.7], [-5.33, 5.12, 8.49], [-3.55, 4.09, 10.28], [-5.32, 5.12, 13.76], [-3.55, 4.09, 15.56], [-5.32, 5.12, 17.35], [-3.55, 4.09, 20.88], [-5.32, 5.12, 22.68], [-3.55, 4.09, 24.47], [-5.39, 5.11, 28.01], [-3.6, 4.11, 29.79], [-5.36, 5.23, 31.64], [-7.1, 4.09, 6.7], [-7.1, -4.09, 8.49], [-7.1, 4.09, 10.28], [-7.09, -4.09, 13.76], [-7.09, 4.09, 15.56], [-7.09, -4.09, 17.35], [-7.09, 4.09, 20.88], [-7.09, -4.09, 22.68], [-7.09, 4.09, 24.47], [-7.07, -4.12, 27.99], [-7.12, 4.07, 29.87], [-7.22, -4.17, 31.66], [-7.1, -2.05, 6.7], [-1.78, 5.12, 8.49], [-7.1, -2.05, 10.28], [-1.77, 5.12, 13.76], [-7.09, -2.05, 15.56], [-1.77, 5.12, 17.35], [-7.09, -2.05, 20.88], [-1.77, 5.12, 22.68], [-7.09, -2.05, 24.47], [-1.79, 5.09, 28.0], [-7.08, -2.1, 29.79], [-1.76, 5.13, 31.48], [-1.78, 7.17, 6.7], [-1.78, -1.02, 8.49], [-1.78, 7.16, 10.28], [-1.77, -1.02, 13.76], [-1.77, 7.17, 15.56], [-1.77, -1.02, 17.35], [-1.77, 7.17, 20.88], [-1.77, -1.02, 22.68], [-1.77, 7.17, 24.47], [-1.8, -1.03, 27.89], [-1.82, 7.2, 29.72], [-1.8, -1.0, 31.48], [-6.35, -1.98, 43.61], [-7.22, -4.53, 43.78], [-1.6, 2.14, 41.31], [-6.03, -3.5, 41.31], [-7.51, -2.98, 38.97], [-4.85, -2.47, 38.97], [-6.35, -1.96, 36.68], [-7.23, -4.51, 36.58], [-1.63, 2.17, 34.18], [-6.01, -3.46, 34.38], [-2.8, 1.09, 43.61], [-3.68, -1.46, 43.78], [-5.15, -0.94, 41.31], [-2.49, -0.42, 41.31], [-3.96, 0.09, 38.97], [-1.31, 0.6, 38.97], [-2.79, 1.09, 36.62], [-3.65, -1.45, 36.64], [-5.15, -0.94, 34.36], [-2.52, -0.45, 34.28], [-6.35, 5.18, 43.61], [-7.22, 2.63, 43.78], [-8.69, 3.16, 41.31], [-6.03, 3.67, 41.31], [-7.51, 4.18, 38.97], [-4.85, 4.7, 38.97], [-6.34, 5.21, 36.69], [-7.21, 2.67, 36.61], [-6.93, -6.01, 34.23], [-6.04, 3.68, 34.36], [-2.8, 8.25, 43.61], [-3.68, 5.7, 43.78], [-5.15, 6.23, 41.31], [-2.49, 6.74, 41.31], [-3.96, 7.25, 38.97], [-8.4, 1.62, 38.97], [-2.78, 8.26, 36.59], [-3.65, 5.7, 36.59], [-5.12, 6.15, 34.32], [-2.49, 6.69, 34.35], [-4.58, 3.13, 43.61], [-5.45, 0.59, 43.78], [-6.92, 1.11, 41.31], [-4.26, 1.62, 41.31], [-5.74, 2.14, 38.97], [-3.08, 2.65, 38.97], [-4.54, 3.18, 36.56], [-5.43, 0.62, 36.64], [-6.93, 1.15, 34.33], [-4.31, 1.6, 34.33], [-8.12, 0.06, 43.61], [-1.91, 3.66, 43.78], [-3.37, 4.18, 41.31], [-7.81, -1.45, 41.31], [-2.19, 5.21, 38.97], [-6.62, -0.42, 38.97], [-8.06, 0.12, 36.71], [-1.9, 3.68, 36.56], [-3.36, 4.2, 33.55], [-7.82, -1.43, 34.35]], "largest_force_eV_per_A": 0.075}, "run_times": ["structure search with the learned potential PET-MAD and D3 (144 atoms): 204 s on 16 vCPUs (AMD EPYC).", "r²SCAN+rVV10 potentials and edges of a bulk crystal in our DFT code (6 atoms): 4 s on 16 vCPUs (AMD EPYC).", "HSE06 band edges of a bulk crystal in our DFT code (6 atoms): 31 s on 16 vCPUs (Intel Xeon).", "r²SCAN+rVV10 relaxation of a slab in our DFT code, 3 runs (60 to 144 atoms): 28 to 1,777 s each on 16 vCPUs (AMD EPYC, Intel Xeon).", "r²SCAN+rVV10 single point of a slab in our DFT code, 3 runs (60 to 144 atoms): 32 to 460 s each on 16 vCPUs (AMD EPYC)."]}